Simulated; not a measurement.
{"series": "Adsorption of NHx on GaAs(110), with one OH on each top Ga and one H on each top As", "what_changes": "the number of H", "about": "These values are gathered from the members' own records, and the series may have further members that aren't given here. A pair of members is compared in the methods that have both. The methods disagree on it if two put it in opposite orders, each by more than any stated margin, and it's otherwise too close to tell if one is within that margin. Signs are counted likewise. A percentage is null where the mean size is within the margin. Agreement between methods doesn't show that they're right.", "quantities": [{"quantity": "adsorption energy, in eV", "methods_and_checks": ["Plane-wave PAW DFT, with one adsorbate in a periodic slab's cell. A learned potential proposed the poses, r²SCAN+rVV10 relaxed the best, and the other functionals took its lowest structure, which they relaxed again on metals and left as it was elsewhere, so another form may be lower in them. Each value is for the lowest structure found in which the adsorbate stays whole, counted from the clean slab and the free adsorbate, and is negative for binding. A member that reacted in every start, or in effect in its lowest structure, is missing. Reactions weren't searched for and no barrier was calculated, so a member with no remark on a lower product may be only metastable too. Members can also differ in their cell, as each one's coverage shows, and unlike surfaces in their slab's thickness and in how fully they're ended."], "members": [{"member": "N", "note": "0.7 per nm²; N bonded to the surface's As at 1.81 Å, with 2 As–Ga bonds of the slab opened, reaching below the outermost atoms; counted from a metastable form of the clean slab; the search also met a lower product of a reaction, at -3.87 eV in r²SCAN+rVV10; its class is unchecked against measurements", "r²SCAN+rVV10": -3.15, "rev-vdW-DF2": -3.57, "RPBE-D3": -3.28, "HSE06-D3": -3.01, "ωB97M-V": -3.0}, {"member": "NH2", "note": "0.7 per nm²; N bonded to the surface's Ga at 1.92 Å, hydrogen-bonded, with 1 As–Ga bond of the slab opened; counted from a metastable form of the clean slab; the search also met a lower product of a reaction, at -2.24 eV in r²SCAN+rVV10; its class is unchecked against measurements", "r²SCAN+rVV10": -1.1, "rev-vdW-DF2": -1.22, "RPBE-D3": -0.91, "HSE06-D3": -1.01, "ωB97M-V": -0.98}, {"member": "NH3", "note": "0.7 per nm²; N bonded to the surface's Ga at 2.06 Å, hydrogen-bonded, with 1 As–Ga bond of the slab opened; counted from a metastable form of the clean slab; the search also met a lower product of a reaction, at -1.32 eV in r²SCAN+rVV10; its class is unchecked against measurements", "r²SCAN+rVV10": -0.71, "rev-vdW-DF2": -0.69, "RPBE-D3": -0.6, "HSE06-D3": -0.62, "ωB97M-V": -0.68}], "agreement": {"margin": 0.05, "all methods": {"on_each_member's_sign": {"agree": 3, "disagree": 0}, "on_each_pair's_order": {"agree": 3, "disagree": 0}}, "rev-vdW-DF2 against r²SCAN+rVV10": {"on_each_member's_sign": {"agree": 3, "disagree": 0}, "on_each_pair's_order": {"agree": 3, "disagree": 0}, "mean_difference": -0.173, "mean_absolute_difference_as_percent_of_the_mean_size": 11.3, "mean_absolute_difference_in_changes_between_members_as_percent_of_their_mean_size": 18.0}, "RPBE-D3 against r²SCAN+rVV10": {"on_each_member's_sign": {"agree": 3, "disagree": 0}, "on_each_pair's_order": {"agree": 3, "disagree": 0}, "mean_difference": 0.0567, "mean_absolute_difference_as_percent_of_the_mean_size": 8.7, "mean_absolute_difference_in_changes_between_members_as_percent_of_their_mean_size": 13.1}, "HSE06-D3 against r²SCAN+rVV10": {"on_each_member's_sign": {"agree": 3, "disagree": 0}, "on_each_pair's_order": {"agree": 3, "disagree": 0}, "mean_difference": 0.107, "mean_absolute_difference_as_percent_of_the_mean_size": 6.5, "mean_absolute_difference_in_changes_between_members_as_percent_of_their_mean_size": 2.0}, "ωB97M-V against r²SCAN+rVV10": {"on_each_member's_sign": {"agree": 3, "disagree": 0}, "on_each_pair's_order": {"agree": 3, "disagree": 0}, "mean_difference": 0.1, "mean_absolute_difference_as_percent_of_the_mean_size": 6.0, "mean_absolute_difference_in_changes_between_members_as_percent_of_their_mean_size": 4.9}}}]}